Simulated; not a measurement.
{"property": "binding of a point defect to a dislocation", "host": "Rh", "host_structure": "fcc", "dislocation": "1/2⟨110⟩ edge dislocation", "burgers_vector": "1/2⟨110⟩, 2.67 Å long", "line": "⟨112⟩", "glide_plane": "{111}", "defect": "Si in place of Rh", "series": ["Substitutes for Rh, and its vacancy, at the 1/2⟨110⟩ edge dislocation in Rh, by defect", "Si in place of Rh at the dislocations of Rh, by dislocation", "Substitutional Si at the 1/2⟨110⟩ edge dislocation in fcc elements, by host"], "definition": "The defect's energy in the perfect crystal less that at its best place found at the core, each over the same cell without it, so that a positive value means attraction. The defect is defined by the atoms added and removed, and may take any shape.", "cell": "A periodic cell of 744 atoms, 9.3 Å long along the line, has two straight dislocations of opposite sign. Each lies 24 Å from the nearest other, and the cell was strained to cancel its mean normal stresses across the line, which leaves shear stresses of up to 1.4 GPa. Like dislocations repeat every 42 Å on a glide plane, which makes a split or spread core narrower than a lone one. One dislocation takes the defect.", "method": "Plane-wave PAW DFT in our DFT code, at 0 K, with no vibrations or spin–orbit coupling. Every run has a cutoff of 330 eV (the middle of its fade, and below the program's default for many elements), with our DFT code's larger frozen core for Rh, and Gaussian smearing of 0.25 eV. PBEsol relaxed the structures, at its own lattice. The values in r²SCAN and RPBE are single points on those, scaled to each one's own volume. Each supercell's energy follows our DFT code's search for lower electronic states, magnetic ones included. The reference is a perfect supercell of 288 atoms with the same length along the line. Forces are under 0.02 eV/Å, with the atoms over 11 Å across the line from the defect held, on a 1×1×2 k-mesh that is shifted by a quarter step. Half-shifted meshes of 2×2×7 and 3×3×7 in the two cells, run from the same moments with no new search, change PBEsol's binding by +0.03 eV, which is added to each method's value. They also decide between places within 0.08 eV.", "search": "At the core the learned potential PET-MAD made 47 relaxations, from unlike sites and from random leaps. DFT relaxed 6 structures: the lowest of those and some sites picked for their strain or bonding. The perfect crystal was searched likewise, with 1 in DFT.", "known_errors": "This kind of calculation narrowly missed its check against measurements. r²SCAN gave 9 of 13 bindings within a factor of 1.5 (median error 18%), while H in Al, N in Fe, O in Ta and Ag in Al were 36 to 70% too weak. Differences between like cases had 13 of 16 signs right, but a median error of 53%, where 50% was allowed. That covers only the hosts Al, Fe, Ni, Cu, Ag, Ta and W. In a test with embedded-atom potentials, this cell bound a vacancy 16% more strongly in Al and 26% more strongly in Cu than a cell over twice as wide. In 5 DFT repeats, a line at least half as long again changed the binding by 0.015 eV (3%) on average. In 11 random cases, a search twice as wide and from another seed changed none by over 0.03 eV (3%). On nine bindings in Al, Cu, Mo and W, eight of them in smaller cells, r²SCAN in VASP differed by 0.012 eV (2%) on average, and by at most 0.035 eV (9%). On 27 in Al, Nb and Ta it differed by 0.029 eV (4%) on average, and most for Fe, whose moments differed too: by 0.12 eV (14%) in Ta, and by 0.23 eV in Nb, where our DFT code found no binding. In 58 tests of r²SCAN, PBEsol and RPBE on small cells, these settings gave forces within 0.5% of those at 600 eV with the default cores.", "binding_energy_eV": {"PBEsol": 0.63, "r²SCAN": 0.6, "RPBE": 0.58}, "agreement": "All find attraction. They span 0.05 eV, or 8% of their mean size.", "by_place": {"about": "PBEsol's binding at each unlike place that it relaxed, on the relaxations' mesh, plus the finer meshes' change of the best place's binding. So the other rows can be 0.1 eV off.", "columns": ["x from the core's middle (Å)", "y", "the clean site's volume (% over the crystal's)", "nearest atoms", "binding (eV)"], "rows": [[4.0, -1.0, -2.3, "11 Rh at 2.44–2.80 Å", 0.63], [-2.3, -1.0, -2.0, "11 Rh at 2.44–2.81 Å", 0.61], [-4.9, -0.9, -2.3, "11 Rh at 2.45–2.77 Å", 0.58], [-3.7, -3.1, -3.2, "12 Rh at 2.52–2.70 Å", 0.2], [-4.1, 1.4, 7.6, "11 Rh at 2.46–2.97 Å", 0.19], [18.4, -0.3, 0.0, "12 Rh at 2.64–2.68 Å", 0.01, "between the dislocations"]]}, "structures_in_PBEsol": {"about": "Of the main states. Atoms are given in Å from the guest, with z along the line, and at the core y normal to {111}. The crystal's nearest neighbours are 2.67 Å apart. A Löwdin charge depends on its basis, and suits only a comparison of the two places.", "clean_core": {"atoms_unlike_the_crystal's_by_common_neighbour_analysis_in_4.63_ang_of_line": {"hcp": 10, "other": 8}}, "at_the_core": {"ang_from_the_core's_middle": 4.1, "side": "the extra half-plane's (compressed)", "clean_site's_Voronoi_volume_percent_over_the_crystal's": -2.3, "nearest_atoms": "11 Rh at 2.44–2.80 Å", "ang_off_its_site": 0.04, "host_atoms_that_moved_over_0.3_bonds": 0, "Lowdin_charge_e": -0.2, "moment_added_to_the_cell_muB": 0.0, "atoms": ["Si 0.00 0.00 0.00", "Rh 2.43 0.13 0.16", "Rh -2.45 0.06 -0.07", "Rh 0.57 2.15 1.13", "Rh 1.22 0.04 -2.18", "Rh -1.19 0.05 2.21", "Rh -1.22 -2.17 -0.70", "Rh -0.92 2.20 -1.08", "Rh 1.34 -2.16 -0.65", "Rh -1.28 -0.02 -2.38", "Rh 0.07 -2.17 1.63", "Rh 1.32 -0.02 2.48", "Rh 2.06 2.32 -1.25", "Rh -2.39 2.26 1.27", "Rh -2.50 -2.18 1.60", "Rh 0.05 -2.19 -3.00", "Rh 2.65 -2.10 1.68"]}, "in_the_perfect_crystal": {"nearest_atoms": "12 Rh at 2.65–2.66 Å", "ang_off_its_site": 0.0, "host_atoms_that_moved_over_0.3_bonds": 0, "Lowdin_charge_e": -0.23, "moment_added_to_the_cell_muB": 0.0, "atoms": ["Si 0.00 0.00 0.00", "Rh 1.32 0.00 2.30", "Rh -1.33 0.00 -2.30", "Rh 2.65 0.00 0.00", "Rh 1.33 -2.16 -0.77", "Rh -1.33 0.00 2.30", "Rh 1.33 0.00 -2.30", "Rh 0.00 -2.16 1.53", "Rh -1.33 2.17 0.77", "Rh 0.00 2.17 -1.53", "Rh -2.65 0.00 0.00", "Rh -1.33 -2.17 -0.77", "Rh 1.33 2.17 0.77", "Rh 2.67 -2.18 1.54", "Rh 2.67 2.18 -1.54", "Rh -2.67 -2.18 1.54", "Rh -2.67 2.18 -1.54", "Rh 0.00 -2.18 -3.09", "Rh 0.00 2.18 3.09"]}}, "run_times": ["PBEsol relaxation of the host alone in the dipole's cell, with a search for lower electronic states, in our DFT code (744 atoms): 226 s on one H200.", "a search of a defect's sites and shapes, with the learned potential PET-MAD, 2 runs (288 to 744 atoms): 141 to 207 s each on 16 vCPUs (AMD EPYC, Intel Xeon).", "PBEsol relaxation of the defect in the dipole's cell, with a search for lower electronic states, in our DFT code, 6 runs (744 atoms): 198 to 206 s each on one H200.", "PBEsol single point of the host alone in the dipole's cell, on a finer mesh, in our DFT code (744 atoms): 194 s on one H200.", "PBEsol single point of the defect in the dipole's cell, on a finer mesh, in our DFT code, 4 runs (744 atoms): 103 to 195 s each on one H200.", "PBEsol single point of the defect in the dipole's cell, on a finer mesh, in our DFT code, which lacked memory, which ended unfinished: 3 s on 32 vCPUs (Intel Xeon).", "PBEsol single point of the host alone in the dipole's cell, on a finer mesh, in our DFT code (744 atoms): 136 s on one H100.", "PBEsol single point of the defect in the dipole's cell, on a finer mesh, in our DFT code (744 atoms): 132 s on one H100.", "r²SCAN single point of the defect in the dipole's cell, with a search for lower electronic states, in our DFT code (744 atoms): 362 s on one H200.", "r²SCAN single point of the host alone in the dipole's cell, with a search for lower electronic states, in our DFT code (744 atoms): 344 s on one H200.", "RPBE single point of the defect in the dipole's cell, with a search for lower electronic states, in our DFT code (744 atoms): 213 s on one H200.", "RPBE single point of the host alone in the dipole's cell, with a search for lower electronic states, in our DFT code (744 atoms): 210 s on one H200.", "PBEsol relaxation of the host alone in the perfect supercell, with a search for lower electronic states, in our DFT code (288 atoms): 783 s on 16 vCPUs (AMD EPYC).", "PBEsol relaxation of the defect in the perfect supercell, with a search for lower electronic states, in our DFT code (288 atoms): 1,296 s on 16 vCPUs (AMD EPYC).", "PBEsol single point of the host alone in the perfect supercell, on a finer mesh, in our DFT code (288 atoms): 35 s on one H200.", "PBEsol single point of the defect in the perfect supercell, on a finer mesh, in our DFT code (288 atoms): 31 s on one H200.", "r²SCAN single point of the defect in the perfect supercell, with a search for lower electronic states, in our DFT code (288 atoms): 2,111 s on 16 vCPUs (AMD EPYC).", "r²SCAN single point of the host alone in the perfect supercell, with a search for lower electronic states, in our DFT code (288 atoms): 1,391 s on 16 vCPUs (AMD EPYC).", "RPBE single point of the defect in the perfect supercell, with a search for lower electronic states, in our DFT code (288 atoms): 1,128 s on 16 vCPUs (Intel Xeon).", "RPBE single point of the host alone in the perfect supercell, with a search for lower electronic states, in our DFT code (288 atoms): 789 s on 16 vCPUs (AMD EPYC)."]}